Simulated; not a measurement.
{"formula": "Cs8Sb2Po", "space_group": "Immm", "property": "Bader charges", "method": {"name": "r²SCAN+rVV10, with Bader's analysis of the density", "program": "our DFT code", "known_error": "In our tests on over 100 crystals, our DFT code's and VASP's mean charges of an element differed by 0.01 e in the median, and by about 0.3 e at most, in perchlorates, where our DFT code's match a calculation with all the electrons."}, "notes": ["Sites are numbered by element in the order of the structure's list, and are given only where an element's atoms differ by 0.05 e or more.", "A Bader charge is not an oxidation state: in a salt it's usually smaller, and in an alloy it also counts how the atoms share the space.", "Our own script averages the atoms' charges, and gives any maximum of the density on a bond between two like atoms of a non-metal or metalloid to those atoms.", "The values leave out spin–orbit coupling.", "The remaining notes are on the crystal's structure and ground state.", "Nearly all the compounds of Po from which the hull is built are copies of like elements' compounds, so a missing competing phase is likelier than usual.", "Without spin–orbit coupling, a narrow gap in r²SCAN+rVV10 of a compound of Sb, Te, Hg or Tl can be too wide as well as too narrow."], "structure": {"cell": {"a": 6.309, "b": 9.279, "c": 18.991}, "sites": [["Cs", "4g", 0, 0.2824, 0], ["Cs", "4i", 0, 0, 0.1741], ["Cs", "8l", 0, 0.2308, 0.345], ["Sb", "4j", 0.5, 0, 0.3179], ["Po", "2b", 0, 0.5, 0.5]], "relaxed_in": "r²SCAN+rVV10", "starting_structure": "a guess, made by putting other elements into another crystal's structure, with its cell estimated from like compounds, by learned potentials and a fit to DFT's volumes"}, "values": {"mean_charges_e": {"Cs": 0.65, "Sb": -1.89, "Po": -1.44}, "charges_of_unlike_sites_e": {"Cs1": 0.67, "Cs2": 0.68, "Cs3": 0.63}, "mean_basin_volumes_Å3": {"Cs": 42.1, "Sb": 68.5, "Po": 69.4}}, "ground_state": {"method": "r²SCAN+rVV10", "program": "our DFT code", "energy_above_hull_meV_per_atom": 3, "magnetic_order": "none"}, "notes_on_the_results": {"notes": ["The basins leave out 2% of the cell, where the density is under 0.001 electrons per bohr³."]}, "run_times": {"this_property": ["Our DFT code, r²SCAN+rVV10 single point with Bader charges (11 atoms, 64 k-points): 78 s on 4 vCPUs (Intel Xeon)."]}}